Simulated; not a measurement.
{"subject": "Segregation of P to the Σ7 (0001) twist boundary of Ru (hcp)", "series": ["Guests at the Σ7 (0001) twist boundary of Ru (hcp), in which the guest changes", "P at the grain boundaries of Ru (hcp), in which the boundary changes", "P at the Σ7 (0001) twist boundary of hcp metals, in which the host changes"], "method": "Plane-wave PAW r²SCAN, at a cutoff of 450 eV, with no spin–orbit coupling, zero-point energy or entropy. The periodic cell has 252 sites and one guest for every 1.33 nm² of the boundary, 12.4 Å from its images. Its size is fixed, and its second boundary, whose atoms are held, is 12.9 Å away. The learned potential PET-MAD proposed forms at the boundary from 55 starts. r²SCAN relaxed 7 of those forms, mostly the likeliest to be lowest. The perfect crystal, in a cell of 96 sites, was searched likewise. The starts had the guest both on sites and in holes, and an atom that it replaces goes to the perfect crystal. A guest beside a vacancy wasn't tried, and a large one may lie lower there. Relaxations ran to 0.015 eV/Å, looser than the program's default, on 4 k-points with a Gaussian smearing of 0.25 eV. Each energy is a single point on 20 k-points, at a smearing of 0.15 eV, with a search for lower electronic states, extrapolated to no smearing. In those the program solves a few k-points and interpolates to the rest, which isn't its default, and the search's trials take a coarser mesh. The other cells' meshes are about as dense. The other methods are such single points on r²SCAN's lowest structures, scaled to their own volume of Ru: PBEsol (360 eV, lengths × 0.9954) and RPBE (360 eV, lengths × 1.0116). Neighbours are an element's atoms up to 1.25 times as far as its nearest. A segregation energy is a form's energy less that of the guest's lowest form in the perfect crystal, so a negative one means that the boundary binds it. Whether the guest would dissolve or precipitate isn't tested.", "known_errors": "In our tests on 14 cases in metals, twice the area moved the lowest segregation energy by 0.04 eV on average (6% of the mean size, and at most 0.20 eV), and the change in the work of separation by 0.05 eV on average (5% of the mean size, and at most 0.39 eV). Harder searches on other potentials found a form over 0.05 eV lower, in the bulk or at the boundary, in none of 40 random cases, and on the faces in 1 of 40.", "lab_check": "This sort missed its lab check, of segregation energies in metals. Differences between guests' enthalpies in one metal were off by 0.43 eV, or 139% of their measured size. The median of three of our higher-energy boundaries stood for a polycrystal. Ours is the lowest site's energy at 0 K, while a measurement is made hot, and averages over many sites.", "clean_boundary": {"method": "r²SCAN", "crystal": "hcp", "sigma": 7, "disorientation_deg": 21.79, "energy_J_m2": 1.159, "excess_volume_A": 0.14, "work_of_separation_J_m2": 4.52, "roomiest_hole_radius_A": 1.98, "roomiest_hole_radius_in_the_bulk_A": 1.89, "repeat_in_coincidence_cells": 1, "found_by": "A search of 5,149 trials on interatomic potentials, ranked by the learned PET-MAD, varied the grains' slide, the boundary's number of atoms and its repeat, at the crystal's composition. r²SCAN relaxed the lowest candidates, and this is the lowest of those that ended soundly, or the simplest that ties with it. Another form lies within 3% of its energy."}, "in_the_perfect_crystal": [{"form": "in place of Ru", "r²SCAN": {"site_without_the_guest": {"neighbours": "12 Ru at a mean 2.67 Å", "Voronoi_volume_A3": 13.5}, "guest_to_neighbours_A": {"Ru": [2.63, 2.63, 2.63, 2.63, 2.64, 2.64, 2.71, 2.71, 2.72, 2.72, 2.73, 2.73]}, "guest_Voronoi_volume_A3": 13.5, "largest_move_of_the_host_A": 0.02, "guest_Bader_charge_e": -0.37}}], "at_the_boundary": [{"form": "in place of Ru, 1.2 Å from the plane (the roomiest site)", "such_places_per_nm2": 13.54, "r²SCAN": {"site_without_the_guest": {"neighbours": "10 Ru at a mean 2.65 Å", "Voronoi_volume_A3": 14.1}, "guest_to_neighbours_A": {"Ru": [2.31, 2.4, 2.4, 2.48, 2.51, 2.65, 2.75]}, "guest_Voronoi_volume_A3": 13.3, "largest_move_of_the_host_A": 0.4, "guest_Bader_charge_e": -0.27, "segregation_energy_eV": -1.13}}, {"form": "in place of Ru, 1.2 Å from the plane", "such_places_per_nm2": 13.54, "r²SCAN": {"site_without_the_guest": {"neighbours": "12 Ru at a mean 2.71 Å", "Voronoi_volume_A3": 14.0}, "guest_to_neighbours_A": {"Ru": [2.41, 2.52, 2.53, 2.53, 2.6, 2.61, 2.68, 2.76, 2.85, 2.85, 2.93]}, "guest_Voronoi_volume_A3": 13.5, "largest_move_of_the_host_A": 0.28, "guest_Bader_charge_e": -0.33, "segregation_energy_eV": -0.76}}, {"form": "in place of Ru, 1.1 Å from the plane", "such_places_per_nm2": 4.51, "r²SCAN": {"site_without_the_guest": {"neighbours": "12 Ru at a mean 2.69 Å", "Voronoi_volume_A3": 13.8}, "guest_to_neighbours_A": {"Ru": [2.51, 2.52, 2.52, 2.67, 2.67, 2.67, 2.7, 2.71, 2.71, 2.8, 2.81, 2.81]}, "guest_Voronoi_volume_A3": 13.3, "largest_move_of_the_host_A": 0.14, "guest_Bader_charge_e": -0.36, "segregation_energy_eV": -0.35}}, {"form": "in place of Ru, 3.3 Å from the plane (the tightest site)", "such_places_per_nm2": 4.51, "r²SCAN": {"site_without_the_guest": {"neighbours": "12 Ru at a mean 2.66 Å", "Voronoi_volume_A3": 13.3}, "guest_to_neighbours_A": {"Ru": [2.52, 2.52, 2.52, 2.69, 2.7, 2.7, 2.71, 2.71, 2.72, 2.72, 2.72, 2.72]}, "guest_Voronoi_volume_A3": 13.3, "largest_move_of_the_host_A": 0.04, "guest_Bader_charge_e": -0.35, "segregation_energy_eV": -0.25}}, {"form": "in place of Ru, 3.3 Å from the plane", "such_places_per_nm2": 13.54, "r²SCAN": {"site_without_the_guest": {"neighbours": "12 Ru at a mean 2.66 Å", "Voronoi_volume_A3": 13.4}, "guest_to_neighbours_A": {"Ru": [2.49, 2.56, 2.56, 2.58, 2.6, 2.63, 2.65, 2.73, 2.73, 2.76, 2.81, 2.92]}, "guest_Voronoi_volume_A3": 13.3, "largest_move_of_the_host_A": 0.18, "guest_Bader_charge_e": -0.33, "segregation_energy_eV": 0.0}}, {"form": "interstitial, on the plane", "such_places_per_nm2": 6.77, "r²SCAN": {"nearest_site_of_the_clean_cell_A": 1.71, "guest_to_neighbours_A": {"Ru": [2.13, 2.13, 2.2, 2.2, 2.24, 2.24]}, "guest_Voronoi_volume_A3": 10.8, "largest_move_of_the_host_A": 0.43, "guest_Bader_charge_e": 0.07, "segregation_energy_eV": 0.02}}], "lowest_form": {"segregation_energy_eV": {"r²SCAN": -1.13, "PBEsol": -1.08, "RPBE": -1.07}, "agreement": "The methods agree on the sign. In r²SCAN, PBEsol and RPBE the boundary binds the guest. They span 0.06 eV, or 5% of the largest."}, "cohesion": {"method": "The cell is parted at the weakest cut that was found for the clean boundary (others may be as weak) by 13 Å of vacuum, with a dipole correction, and relaxed. The change in the work of separation is the guest's energy on the faces less that in its lowest form at the boundary (Rice and Wang's measure), so a positive one strengthens it and a negative one embrittles it. This is ideal brittle parting, with no plasticity, and it matters only as far as the guest gathers there. r²SCAN relaxed 3 of the potential's forms on the faces.", "lab_check": "This sort passed its lab check, of the sign of a guest's effect on cohesion in metals. Most of those measurements are loose, and the size of the change is unchecked.", "with_the_guest_in_its_lowest_form_on_or_just_under_either_face": {"form": "added, 1.6 Å beyond the outermost plane of a face", "r²SCAN": {"guest_to_neighbours_A": {"Ru": [2.28, 2.29, 2.29]}, "largest_move_of_the_host_A": 0.14, "guest_Bader_charge_e": -0.19, "change_in_work_function_eV": 0.06, "segregation_energy_eV": -2.65}, "change_in_work_of_separation_eV_per_guest": {"r²SCAN": -1.52, "PBEsol": -1.32, "RPBE": -1.42}, "at_this_coverage": {"r²SCAN": {"J_m2": -0.18, "percent_of_the_clean_work": -4.1}}, "agreement": "The methods agree on the sign. In r²SCAN, PBEsol and RPBE it lowers the work of separation of the boundary. They span 0.20 eV, or 13% of the largest."}, "with_the_guest_left_where_that_cut_finds_it": {"form": "in place of Ru, in the outermost plane of a face", "r²SCAN": {"site_without_the_guest": {"neighbours": "9 Ru at a mean 2.66 Å"}, "guest_to_neighbours_A": {"Ru": [2.49, 2.5, 2.5, 2.73, 2.74, 2.74, 2.74, 2.74, 2.75]}, "largest_move_of_the_host_A": 0.05, "guest_Bader_charge_e": -0.43, "change_in_work_function_eV": -0.05, "segregation_energy_eV": -1.88}, "change_in_work_of_separation_eV_per_guest": {"r²SCAN": -0.74, "PBEsol": -0.72, "RPBE": -0.66}, "at_this_coverage": {"r²SCAN": {"J_m2": -0.09, "percent_of_the_clean_work": -2.0}}, "agreement": "The methods agree on the sign. In r²SCAN, PBEsol and RPBE it lowers the work of this parting, which isn't the easiest. They span 0.08 eV, or 11% of the largest."}}, "structure": {"about": "The lowest form at the boundary, relaxed in r²SCAN, in Å, from the guest outwards. The boundary is normal to z.", "cell": [[12.392, 0.0, 0.0], [-6.196, 10.732, 0.0], [0.0, 0.0, 25.844]], "atoms": "P 0.00 0.00 0.00; Ru 0.89 0.10 2.13; Ru -0.02 -1.43 -1.92; Ru -0.91 1.17 -1.89; Ru -2.39 0.65 0.23; Ru -1.55 -1.95 0.26; Ru 1.73 0.62 -1.91; Ru 1.19 -2.46 0.24; Ru -0.60 2.82 0.21; Ru 2.94 -0.40 0.20; Ru 2.08 2.11 0.18; Ru -1.82 -0.39 2.54; Ru -2.67 -0.88 -1.90; Ru -1.02 2.10 2.53; Ru -0.09 -2.47 2.50; Ru 2.62 -1.92 -1.95; Ru 0.88 3.19 -1.90; Ru 0.25 0.13 -4.03; Ru 2.63 -1.93 2.44; Ru 1.68 2.75 2.53; Ru 3.48 0.65 2.50; Ru -1.81 -3.44 -1.92; Ru -4.11 -1.47 0.17; Ru -3.57 1.66 -1.95; Ru -0.59 -4.40 0.15; Ru 0.88 -3.95 -1.92; Ru -1.81 3.71 -1.90; Ru -3.30 3.20 0.19; Ru -3.60 1.65 2.44; Ru -0.62 0.61 4.59; Ru -1.52 -1.92 -4.03; Ru -2.72 -2.92 2.50; Ru -2.40 0.64 -4.04; Ru 4.39 0.14 -1.93; Ru 3.82 -2.91 0.18; Ru 3.52 2.68 -1.92; Ru 1.15 -2.43 -4.05; Ru 1.16 4.73 0.19; Ru -0.62 2.69 -4.05; Ru 1.12 -1.40 4.56; Ru 4.70 1.67 0.24; Ru 2.92 -0.39 -4.04; Ru 2.03 2.17 -4.05; Ru 1.99 1.14 4.55; Ru -3.28 -3.96 0.18; Ru -5.04 1.14 0.19; Ru -4.51 -0.83 2.53; Ru -1.53 -1.93 4.65; Ru -0.07 4.70 2.50; Ru 1.69 -4.42 2.54; Ru 2.07 -5.00 0.15; Ru -1.49 5.22 0.25; Ru 0.21 3.18 4.60; Ru -2.73 4.23 2.50; Ru 5.57 -0.82 0.15; Ru -3.30 0.13 4.60; Ru -5.32 -0.38 -1.90; Ru -4.46 -2.96 -1.91; Ru -1.00 -5.04 2.52; Ru -2.43 2.68 4.60; Ru -4.16 -1.41 -4.04; Ru 5.20 -1.47 2.53; Ru 3.52 -4.46 -1.92; Ru 3.76 -0.89 4.59; Ru -0.62 -4.47 -4.05; Ru 0.21 -3.96 4.59; Ru -3.28 3.19 -4.03; Ru 5.27 -2.41 -1.92; Ru 2.62 5.24 -1.96; Ru 3.80 -2.94 -4.04; Ru 2.59 5.22 2.43; Ru 1.15 4.72 -4.03; Ru -0.04 -1.41 -6.20; Ru -0.93 1.15 -6.18; Ru 4.69 1.66 -4.03; Ru 4.37 -3.97 2.49; Ru -4.46 4.20 -1.91; Ru 2.90 -3.45 4.59; Ru 1.73 0.63 -6.19; Ru -3.28 -3.96 -4.04; Ru -5.05 1.15 -4.04; Ru 2.90 3.70 4.59; Ru -4.18 -2.42 4.60; Ru 2.03 -4.99 -4.05; Ru -1.51 5.23 -4.02; Ru 0.84 0.12 6.71; Ru 4.66 1.65 4.64; Ru -2.69 -0.90 -6.19; Ru -6.27 1.12 2.50; Ru -6.23 2.16 -1.92; Ru -2.43 -4.48 4.60; Ru -5.30 3.68 2.54; Ru 5.58 -0.89 -4.05; Ru -1.83 -0.39 6.72; Ru 2.62 -1.92 -6.21; Ru 0.85 3.19 -6.18; Ru -6.00 3.70 0.16; Ru -0.95 2.15 6.73; Ru -0.05 -2.43 6.72; Ru -1.54 5.23 4.64; Ru -5.08 2.15 4.60; Ru 6.40 -3.46 0.15; Ru -1.81 -3.45 -6.20; Ru -3.58 1.66 -6.21; Ru 0.86 -3.96 -6.19; Ru 2.59 -1.92 6.70; Ru 1.71 2.67 6.73; Ru -1.81 3.71 -6.20; Ru 3.48 0.64 6.72; Ru 4.39 0.13 -6.20; Ru 3.50 2.68 -6.20; Ru -3.60 1.65 6.70; Ru 5.56 -2.97 4.59; Ru -4.18 4.73 4.61; Ru -2.71 -2.95 6.72; Ru 6.41 -0.39 4.60; Ru -5.94 3.71 -4.05; Ru -4.49 -0.90 6.73; Ru 6.16 -4.99 -1.92; Ru -4.47 -2.95 -6.19; Ru -5.34 -0.38 -6.19; Ru -0.06 4.72 6.72; Ru 1.71 -4.47 6.73; Ru 7.09 -3.47 2.53; Ru 0.23 0.12 -8.32; Ru 6.45 -3.45 -4.05; Ru -2.71 4.21 6.72; Ru 3.51 -4.47 -6.20; Ru -0.95 -4.99 6.73; Ru 5.27 -2.42 -6.19; Ru 2.62 5.23 -6.21; Ru -1.52 -1.92 -8.28; Ru 5.25 -1.42 6.73; Ru -2.41 0.63 -8.32; Ru -4.46 4.21 -6.19; Ru 1.14 -2.42 -8.33; Ru -7.13 4.74 -1.91; Ru -0.62 2.70 -8.33; Ru 2.92 -0.39 -8.32; Ru 2.03 2.15 -8.33; Ru 2.60 5.23 6.70; Ru -0.64 0.63 8.87; Ru 4.37 -3.97 6.72; Ru -8.01 3.18 2.50; Ru -6.23 2.17 -6.20; Ru 1.13 -1.41 8.88; Ru 2.01 1.15 8.87; Ru -1.53 -1.92 8.89; Ru -6.84 4.20 4.60; Ru -6.26 1.14 6.72; Ru -5.36 3.70 6.74; Ru -4.16 -1.42 -8.32; Ru 0.24 3.19 8.86; Ru -0.62 -4.46 -8.33; Ru -3.30 0.12 8.88; Ru -3.28 3.19 -8.32; Ru -8.60 4.20 0.18; Ru -2.42 2.68 8.88; Ru 3.78 -2.94 -8.32; Ru 1.14 4.73 -8.32; Ru 4.68 1.66 -8.28; Ru 3.78 -0.90 8.87; Ru 0.23 -3.97 8.87; Ru -3.28 -3.97 -8.32; Ru -5.06 1.16 -8.32; Ru -1.52 5.23 -8.28; Ru 2.03 -5.00 -8.33; Ru 2.90 -3.45 8.88; Ru 7.32 -5.00 4.60; Ru 2.90 3.70 8.88; Ru 5.57 -0.88 -8.32; Ru 6.16 -4.99 -6.20; Ru -4.18 -2.43 8.87; Ru 4.67 1.65 8.90; Ru -2.42 -4.48 8.88; Ru 7.03 -3.46 6.73; Ru -8.59 4.21 -4.04; Ru -1.53 5.23 8.90; Ru -5.07 2.16 8.88; Ru -0.98 1.20 -10.39; Ru -0.06 -1.40 -10.43; Ru 1.70 0.57 -10.39; Ru -7.12 4.73 -6.19; Ru -5.96 -0.39 8.87; Ru -2.71 -0.91 -10.43; Ru 5.55 -2.95 8.87; Ru -4.18 4.73 8.87; Ru -5.96 3.70 -8.32; Ru 0.91 3.20 -10.39; Ru -8.03 3.19 6.72; Ru 2.61 -1.92 -10.49; Ru 0.85 0.12 11.00; Ru 6.43 -3.45 -8.32; Ru -1.80 -3.45 -10.43; Ru 0.91 -3.95 -10.39; Ru -1.83 -0.39 11.01; Ru -3.59 1.66 -10.49; Ru -1.80 3.70 -10.43; Ru -0.95 2.15 11.01; Ru -0.05 -2.42 11.01; Ru 3.49 2.66 -10.43; Ru 4.40 0.13 -10.43; Ru 2.61 -1.92 10.96; Ru 1.71 2.69 11.01; Ru 3.50 0.63 11.01; Ru -3.59 1.65 10.96; Ru -5.29 -0.37 -10.39; Ru -2.70 -2.95 11.01; Ru 5.22 -2.38 -10.39; Ru 3.49 -4.49 -10.43; Ru -4.49 -0.88 11.01; Ru -6.84 4.20 8.87; Ru -0.05 4.73 11.00; Ru 1.71 -4.46 11.01; Ru 2.61 5.23 -10.49; Ru -4.49 4.14 -10.39; Ru -2.70 4.21 11.01; Ru -0.95 -5.00 11.01; Ru 5.25 -1.43 11.01; Ru -6.25 2.18 -10.43; Ru 2.60 5.23 10.96; Ru 4.37 -3.97 11.01; Ru 7.32 -4.99 8.88; Ru -8.61 4.21 -8.32; Ru -6.25 1.15 11.01; Ru -5.34 3.70 11.01; Ru -0.61 0.57 -12.77; Ru 1.14 -1.40 -12.74; Ru -1.52 -1.92 -12.68; Ru 2.07 1.20 -12.77; Ru 6.14 -4.97 -10.43; Ru -3.31 0.13 -12.74; Ru 0.18 3.20 -12.77; Ru -2.40 2.66 -12.74; Ru 3.80 -0.91 -12.74; Ru 0.18 -3.95 -12.77; Ru 7.90 -3.01 -10.39; Ru -7.17 4.78 -10.39; Ru 2.89 -3.45 -12.74; Ru 7.05 -3.46 11.01; Ru 2.89 3.70 -12.74; Ru 4.68 1.66 -12.68; Ru -4.13 -2.38 -12.77; Ru -2.40 -4.49 -12.74; Ru -1.52 5.23 -12.68; Ru -5.05 2.18 -12.74; Ru -8.02 3.18 11.01; Ru -4.13 4.78 -12.77; Ru 5.58 -3.01 -12.77; Ru 6.38 -0.37 -12.77; Ru -6.81 4.14 -12.77; Ru 7.34 -4.97 -12.74"}, "run_times": ["relaxations with the learned potential PET-MAD, which propose the guest's sites, 3 runs (96 to 252 atoms): 162 to 522 s each on 16 vCPUs (AMD EPYC, Intel Xeon).", "r²SCAN relaxation, 3 runs (96 to 97 atoms): 79 to 224 s each on 8 vCPUs (AMD EPYC).", "r²SCAN single point, with a search for lower electronic states, in the DFT code, 2 runs (96 atoms): 659 to 805 s each on 8 vCPUs (AMD EPYC).", "PBEsol stresses of the perfect crystal, for its lattice, in the DFT code (2 atoms): 13 s on 16 vCPUs (AMD EPYC).", "PBEsol single point, with a search for lower electronic states, in the DFT code, 2 runs (96 atoms): 295 to 418 s each on 8 vCPUs (AMD EPYC).", "RPBE stresses of the perfect crystal, for its lattice, in the DFT code (2 atoms): 13 s on 16 vCPUs (AMD EPYC).", "RPBE single point, with a search for lower electronic states, in the DFT code, 2 runs (96 atoms): 255 to 379 s each on 8 vCPUs (AMD EPYC).", "r²SCAN relaxation, 9 runs (252 to 253 atoms): 411 to 1,064 s each on 16 vCPUs (AMD EPYC, Intel Xeon).", "r²SCAN single point, with a search for lower electronic states, in the DFT code, 7 runs (252 to 253 atoms): 1,327 to 4,278 s each on 32 vCPUs (AMD EPYC, Intel Xeon).", "PBEsol single point, with a search for lower electronic states, in the DFT code, 3 runs (252 to 253 atoms): 43 to 57 s each on one H100.", "PBEsol single point, with a search for lower electronic states, in the DFT code, 2 runs (252 atoms): 43 to 59 s each on one H200.", "RPBE single point, with a search for lower electronic states, in the DFT code, 3 runs (252 to 253 atoms): 56 to 61 s each on one H100.", "RPBE single point, with a search for lower electronic states, in the DFT code, 2 runs (252 atoms): 46 to 59 s each on one H200.", "r²SCAN relaxation (252 atoms): 26 s on one H200.", "r²SCAN relaxation, 4 runs (252 to 253 atoms): 24 to 32 s each on one H100.", "r²SCAN single point, with a search for lower electronic states, in the DFT code (252 atoms): 132 s on one H200.", "r²SCAN single point, with a search for lower electronic states, in the DFT code, 2 runs (252 to 253 atoms): 143 to 145 s each on one H100."]}